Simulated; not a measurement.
{"reaction": "Zn(CH3)2 + Si2H6 → Zn(SiH3)(CH3) + SiH3CH3", "what": "Silylation in the gas: CH3 on Zn changes places with SiH3 on the Si of Si2H6.", "about": "One reaction of two uncharged molecules in the gas. The first is a precursor for atomic layer or chemical vapour deposition, a fragment of one or the product of its earlier exchanges, and the other a co-reactant, etchant, by-product or radical that it may meet. Such reactions run where doses overlap, and are only analogues of those on a surface. The reaction was listed by rule, so the same pair may react faster in another way, and its molecules may never have been made. Each is taken as a monomer, though some, such as BH3 and many of Al's, dimerise. Formulas show which atoms are joined, and no multiple bonds.", "method": {"program": "PySCF 2.15.1, in Gaussian basis sets with density fitting. Elements beyond Kr have scalar-relativistic core potentials, and lighter ones no relativity.", "search": "The learned potential OrbMol-v2 searched each molecule's shapes, conformers and spins. It sought the path from random guesses with the bonds half made, and by drawing the free molecules together, and followed each saddle down on both sides. Isomers of one complex are taken to interconvert freely.", "structures": "The lowest few forms of each molecule and the lowest path's saddles were relaxed in ωB97X-D3(BJ), in def2-TZVP with def2-SVP on C and H. So were that path's intermediates, and the reactants' complex and the deepest one where the potential binds them by over 34 kJ/mol, in one whole spin. That functional also gave the harmonic vibrations (by finite differences), the dipoles, the Mayer bond orders and the Hirshfeld charges, whose free atoms are spherical, spin-restricted Hartree–Fock ones.", "energies": "Single points on those structures in def2-TZVPD, with no counterpoise correction. ωB97M-V is the main method, and each molecule has the spin that is lowest in it. Open shells are unrestricted, and so is a singlet saddle, pair's complex or molecule with a partly filled d shell, where ωB97X-D3(BJ) finds that lower. Those states were tested for stability only in that functional, from which the others start. The d⁰ molecules of Cr, Ru and Os were tested too, unless a doubt says otherwise, but are taken as open shells only where all four functionals prefer that by 8 kJ/mol or more, since exact exchange favours it. Other singlet molecules are restricted and untested. r²SCAN has no exact exchange, and usually puts barriers too low. Spin–orbit coupling is left out, but for the levels of free O, OH and halogen atoms, which are from separate first-order PBE0 runs in our DFT code.", "CCSD(T)": "On restricted Hartree–Fock orbitals with a frozen core, in def2-TZVPP, plus MP2's change on going to def2-QZVPP. It isn't extrapolated to a complete basis. Transition metals' outer s and p shells, and the d shells of Ga to Br and In to I, are correlated in these valence bases with no counterpoise correction, which overbinds their saddles and complexes (by up to 26 kJ/mol, or 39%, in a few tests in MP2).", "thermal_terms": "Ideal gases at 1 bar, of rigid rotors with unscaled harmonic vibrations, each in one conformer. The entropy of modes under about 100 cm⁻¹ is damped by Grimme's formula. All the methods share these terms.", "rates": "Transition-state theory from the free reactants over each saddle, with Eckart's tunnelling. That is in series with their meeting, as hard spheres 5 Å across, and with the products' parting, by detailed balance with such a meeting (or for a single product, with its falling apart at kT/h). They're forward rates, in the limit of high pressure, with any complex in a steady state. An error of 10 kJ/mol changes one eightfold at 300 °C. The shared entropies' error can be tenfold too, and isn't in the spread."}, "known_errors": ["Against measurements on small molecules, ωB97M-V missed three of our five marks. Its reaction enthalpies are off by 7 kJ/mol on average (8%) in 27 cases with no transition metal, which passed, and by 20 (24%) in 14 with one, which missed. Its 16 rates of abstraction are off threefold on average, which passed. Its 12 other rates are off twentyfold, and their changes between like cases by 106%, which missed. The worst are its only two of transition metals: Ti(NMe2)4 with NH3 is ten million times too slow, for no known reason, and Fe(CO)4 with H2, which changes spin, 20,000 times too fast. Its 20 activation energies are off by 7 kJ/mol (42%), which missed. In that order CCSD(T), which lacks that Ti case, is off by 6%, 16%, elevenfold, eightfold and 21%. Four more cases have no calculated rate. Nearly all the rates are of silanes and germanes, and none is of Mo, W, Ru, Rh or Ir, nor of an exchange between centres, a silylation, an addition to an oxo or a transfer of O.", "In 47 random cases with a rate, most of them small, a separate search from other random starts gave one over ten times higher in 1 (2%), by 300,000 times, and over ten times lower in 2.", "DFT refines only the potential's lowest saddle for a stage, unless that fails. "], "molecules": {"Zn(CH3)2": {"spin": "singlet", "reacting_bonds": ["Zn–C 1.94 Å, order 1.01"], "charges_e": ["Zn +0.48"], "dipole_D": 0.0, "symmetry_number": 6}, "Si2H6": {"spin": "singlet", "reacting_bonds": ["Si–Si 2.33 Å, order 0.95"], "charges_e": ["Si +0.20"], "dipole_D": 0.0, "symmetry_number": 6}, "Zn(SiH3)(CH3)": {"spin": "singlet", "reacting_bonds": ["Zn–Si 2.36 Å, order 0.93"], "charges_e": ["Zn +0.41"], "dipole_D": 0.99, "symmetry_number": 3}, "SiH3CH3": {"spin": "singlet", "reacting_bonds": ["Si–C 1.87 Å, order 1.10"], "charges_e": ["Si +0.31"], "dipole_D": 0.83, "symmetry_number": 3}}, "reaction_enthalpy_at_298_K_kJ_mol": {"ωB97M-V": -37.4, "PW6B95-D3(BJ)": -34.4, "PBE0-D3(BJ)": -32.2, "r²SCAN-D4": -31.7, "CCSD(T)": -27.3, "range": "10.1 kJ/mol, 31% of their mean size", "signs": "agree"}, "of_which_zero_point_kJ_mol": 3.0, "reaction_entropy_at_298_K_J_mol_K": 5.6, "ωB97M-V_reaction_free_energy_at_1_bar_kJ_mol": {"100 °C": -39.3, "200 °C": -39.6, "300 °C": -39.8, "400 °C": -40.0}, "paths": [{"whole_spin": "singlet", "tries": 128, "path": "The lowest found. A lower one may exist.", "stages": [{"saddle_between": "the reactants' complex and the products' complex, by descents in DFT", "imaginary_mode_cm-1": "233i", "enthalpy_over_the_free_reactants_at_298_K_kJ_mol": {"ωB97M-V": 152.2, "PW6B95-D3(BJ)": 143.7, "PBE0-D3(BJ)": 139.0, "r²SCAN-D4": 130.8, "CCSD(T)": 154.5, "range": "23.7 kJ/mol, 16% of their mean size", "signs": "agree"}, "of_which_zero_point_kJ_mol": 8.7, "entropy_at_298_K_J_mol_K": -152.7, "parting": ["Zn–C 2.10 Å, order 0.57", "Si–Si 2.73 Å, order 0.43"], "forming": ["Zn–Si 2.45 Å, order 0.59", "Si–C 2.31 Å, order 0.48"], "other_bonds_between_the_two": ["Zn–Si 2.44 Å, order 0.42"], "charge_on_the_first_reactants_atoms_e": 0.08, "structure_Å": "Zn 0.00 0.00 0.00; C -0.84 1.67 -0.96; H -0.28 1.42 -1.87; H -1.81 2.07 -1.29; H -0.32 2.48 -0.43; C 1.95 -0.14 -0.09; H 2.38 -0.49 0.87; H 2.23 -0.89 -0.86; H 2.42 0.82 -0.36; Si -1.21 -1.91 0.95; H -2.42 -2.47 0.30; H -0.10 -2.88 0.71; H -1.40 -1.79 2.42; Si -2.38 0.45 0.26; H -2.63 1.79 0.87; H -3.11 0.15 -0.99; H -3.08 -0.40 1.28"}]}], "rates": {"°C": [100, 200, 300, 400], "log10_rate_constant_cm3_per_molecule_and_s": {"ωB97M-V": [-35.7, -31.1, -28.1, -25.9], "PW6B95-D3(BJ)": [-34.5, -30.2, -27.3, -25.2], "PBE0-D3(BJ)": [-33.9, -29.6, -26.9, -24.9], "r²SCAN-D4": [-32.7, -28.7, -26.1, -24.2], "CCSD(T)": [-36.1, -31.4, -28.3, -26.1], "range": [3.4, 2.7, 2.2, 1.9]}, "ωB97M-V_log10_chance_per_collision": [-26.3, -21.7, -18.7, -16.6], "ωB97M-V_limited_at_300_°C_by": "a saddle", "ωB97M-V_tunnelling_factor_at_the_highest_saddle": [1.0, 1.0, 1.0, 1.0]}, "run_times": ["search over shapes, conformers and spins, with the learned potential OrbMol-v2, 4 runs (8 to 9 atoms): 14 to 19 s each on 4 vCPUs (AMD EPYC, Intel Xeon).", "ωB97X-D3(BJ) relaxations and vibrations, and single points in four functionals, in PySCF, 4 runs (8 to 9 atoms): 60 to 202 s each on 4 vCPUs (AMD EPYC).", "search for a reaction's path, with the learned potential OrbMol-v2, 2 runs (17 atoms): 380 to 515 s each on 16 vCPUs (AMD EPYC).", "ωB97X-D3(BJ) saddle search and vibrations, and single points in four functionals, in PySCF (17 atoms): 1,434 s on 8 vCPUs (AMD EPYC).", "CCSD(T) in a triple-zeta basis, and MP2 in that and a quadruple-zeta one, in PySCF (17 atoms): 3,275 s on 16 vCPUs (AMD EPYC).", "CCSD(T) in a triple-zeta basis, and MP2 in that and a quadruple-zeta one, in PySCF, 2 runs (9 atoms): 204 to 268 s each on 8 vCPUs (AMD EPYC, Intel Xeon).", "CCSD(T) in a triple-zeta basis, and MP2 in that and a quadruple-zeta one, in PySCF, 2 runs (8 atoms): 39 to 59 s each on 4 vCPUs (AMD EPYC)."]}